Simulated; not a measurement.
{"series": "Adsorption of HfCl4 on H-ended (100) faces, beyond DFT", "what_changes": "the semiconductor", "about": "These values are gathered from the members' own records, and the series may have further members that aren't given here. A pair of members is compared in the methods that have both. The methods disagree on it if two put it in opposite orders, each by more than any stated margin, and it's otherwise too close to tell if one is within that margin. Signs are counted likewise. A percentage is null where the mean size is within the margin. Agreement between methods doesn't show that they're right.", "quantities": [{"quantity": "adsorption energy, in eV", "methods_and_checks": ["Plane-wave PAW DFT, with one adsorbate in a periodic slab's cell. A learned potential proposed the poses, r²SCAN+rVV10 relaxed the best, and the other functionals took its lowest structure, which they relaxed again on metals and left as it was elsewhere, so another form may be lower in them. Each value is for the lowest structure found in which the adsorbate stays whole, counted from the clean slab and the free adsorbate, and is negative for binding. A member that reacted in every start, or in effect in its lowest structure, is missing. Reactions weren't searched for and no barrier was calculated, so a member with no remark on a lower product may be only metastable too. Members can also differ in their cell, as each one's coverage shows, and unlike surfaces in their slab's thickness and in how fully they're ended. The methods beyond DFT are single points on r²SCAN+rVV10's structures. The RPA takes the whole slab and PBEsol's orbitals, and rSE adds renormalised single excitations. A CCSD(T)-corrected value is RPA+rSE's on the slab, or failing that r²SCAN+rVV10's, plus CCSD(T)'s difference from it on a capped cluster."], "members": [{"member": "diamond(100)-(2×1), with one H on each dimer atom", "note": "1.0 per nm²; no bond to the surface; in r²SCAN+rVV10 its class is unchecked against measurements; in CCSD(T) its class is unchecked against measurements", "CCSD(T)-corrected": -0.38, "RPA+rSE": -0.39, "RPA": -0.31, "r²SCAN+rVV10": -0.39, "rev-vdW-DF2": -0.33, "RPBE-D3": -0.38, "HSE06-D3": -0.49, "ωB97M-V": -0.47}, {"member": "Si(100)-(2×1), with one H on each dimer atom", "note": "0.8 per nm²; Hf bonded to the surface's H at 2.32 Å; in r²SCAN+rVV10 its class is unchecked against measurements; in CCSD(T) its class is unchecked against measurements", "CCSD(T)-corrected": -0.51, "RPA+rSE": -0.54, "RPA": -0.39, "r²SCAN+rVV10": -0.46, "rev-vdW-DF2": -0.43, "RPBE-D3": -0.43, "HSE06-D3": -0.69, "ωB97M-V": -0.58}, {"member": "Si₀.₅Ge₀.₅(100)-(2×1), with one H on each dimer atom", "note": "0.8 per nm²; Hf bonded to the surface's H at 2.31 Å; in r²SCAN+rVV10 its class is unchecked against measurements; in RPA+rSE its class is unchecked against measurements", "RPA+rSE": -0.61, "RPA": -0.45, "r²SCAN+rVV10": -0.51, "rev-vdW-DF2": -0.45, "RPBE-D3": -0.48, "HSE06-D3": -0.75, "ωB97M-V": -0.63}, {"member": "Ge(100)-(2×1), with one H on each dimer atom", "note": "0.8 per nm²; Hf bonded to the surface's H at 2.32 Å; in r²SCAN+rVV10 its class is unchecked against measurements; in RPA+rSE its class is unchecked against measurements", "RPA+rSE": -0.67, "RPA": -0.5, "r²SCAN+rVV10": -0.56, "rev-vdW-DF2": -0.46, "RPBE-D3": -0.53, "HSE06-D3": -0.8, "ωB97M-V": -0.68}], "agreement": {"margin": 0.05, "all methods": {"on_each_member's_sign": {"agree": 4, "disagree": 0}, "on_each_pair's_order": {"agree": 2, "disagree": 0, "too_close_to_tell": 4}}, "RPA against RPA+rSE": {"on_each_member's_sign": {"agree": 4, "disagree": 0}, "on_each_pair's_order": {"agree": 5, "disagree": 0, "too_close_to_tell": 1}, "mean_difference": 0.14, "mean_absolute_difference_as_percent_of_the_mean_size": 25.3, "mean_absolute_difference_in_changes_between_members_as_percent_of_their_mean_size": 30.8}, "r²SCAN+rVV10 against RPA+rSE": {"on_each_member's_sign": {"agree": 4, "disagree": 0}, "on_each_pair's_order": {"agree": 4, "disagree": 0, "too_close_to_tell": 2}, "mean_difference": 0.0725, "mean_absolute_difference_as_percent_of_the_mean_size": 13.1, "mean_absolute_difference_in_changes_between_members_as_percent_of_their_mean_size": 38.5}, "rev-vdW-DF2 against RPA+rSE": {"on_each_member's_sign": {"agree": 4, "disagree": 0}, "on_each_pair's_order": {"agree": 3, "disagree": 0, "too_close_to_tell": 3}, "mean_difference": 0.135, "mean_absolute_difference_as_percent_of_the_mean_size": 24.4, "mean_absolute_difference_in_changes_between_members_as_percent_of_their_mean_size": 54.9}, "RPBE-D3 against RPA+rSE": {"on_each_member's_sign": {"agree": 4, "disagree": 0}, "on_each_pair's_order": {"agree": 3, "disagree": 0, "too_close_to_tell": 3}, "mean_difference": 0.0975, "mean_absolute_difference_as_percent_of_the_mean_size": 17.6, "mean_absolute_difference_in_changes_between_members_as_percent_of_their_mean_size": 45.1}, "HSE06-D3 against RPA+rSE": {"on_each_member's_sign": {"agree": 4, "disagree": 0}, "on_each_pair's_order": {"agree": 5, "disagree": 0, "too_close_to_tell": 1}, "mean_difference": -0.13, "mean_absolute_difference_as_percent_of_the_mean_size": 23.5, "mean_absolute_difference_in_changes_between_members_as_percent_of_their_mean_size": 17.6}, "ωB97M-V against RPA+rSE": {"on_each_member's_sign": {"agree": 4, "disagree": 0}, "on_each_pair's_order": {"agree": 4, "disagree": 0, "too_close_to_tell": 2}, "mean_difference": -0.0375, "mean_absolute_difference_as_percent_of_the_mean_size": 6.8, "mean_absolute_difference_in_changes_between_members_as_percent_of_their_mean_size": 25.3}, "CCSD(T)-corrected against RPA+rSE": {"on_each_member's_sign": {"agree": 2, "disagree": 0}, "on_each_pair's_order": {"agree": 1, "disagree": 0}, "mean_difference": 0.02, "mean_absolute_difference_as_percent_of_the_mean_size": 4.3, "mean_absolute_difference_in_changes_between_members_as_percent_of_their_mean_size": 13.3}}}]}